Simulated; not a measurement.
{"property": "segregation of a dopant, solute or vacancy to a planar fault", "host": "Ge", "host_structure": "diamond-cubic", "fault": "intrinsic stacking fault on (1 1 1)", "guest": "As on a site of Ge, at a charge of +1", "series": ["Guests on sites of Ge at the intrinsic stacking fault on (1 1 1) in diamond-cubic Ge"], "definition": "A segregation energy is that of the cell with the guest at a site, less that with it at the reference, 12.7 Å from the fault's middle. A negative one means that the fault binds the guest. The cell has a uniform background of opposite charge, and no free carriers. The record is for this charge alone, which needn't be the stable one.", "method": "r²SCAN in VASP 6.6.1, with plane waves and PAW, in a fixed periodic cell of 192 sites, in which the faults lie 26 Å apart and the guest 13.9 Å from its images. The learned potential PET-MAD, which knows no charge, relaxed 20 starts, with the guest or its neighbours pushed off each site. r²SCAN relaxed every atom, from each ideal site, shaken and without symmetry. It took the PAW files Ge and As, and our own optimiser moved the atoms. Any Bader charges are critic2's, on VASP's grid, and any moments are within the PAW spheres. The plane waves had a cutoff of 350 eV, with Gaussian smearing of 0.01 eV, and energies are taken to zero width. The k-mesh was 2×2×1, shifted off Γ. Each final structure was run with and without spin, unless it had closed shells and a gap of over 0.4 eV, and the lower state kept. HSE06 and PBEsol repeated the main sites as single points on r²SCAN's structures, at 350 and 350 eV. The structures were scaled by 1.004 for PBEsol, which brings the pure host to that functional's own volume. HSE06 began from r²SCAN's spin, at the one k-point (¼, ¼, ¼) and with a coarser grid for the orbitals, and its energies add r²SCAN's change from those to its own mesh and grid. There is no spin–orbit coupling, and no vibration or temperature. Neighbours are listed out to 3.00 Å, or to 1.22 times the nearest one's distance if that is more. The clean fault's and the perfect crystal's values are from smaller cells, with their own meshes and cutoffs. VASP's warning BRMIX is harmless where it comes from starting a charged cell with neutral atoms' densities.", "known_errors": "No segregation energy has been checked against a measurement. Wider or longer cells moved ten guests' energies by 0.003 eV (3%) on average, and at most by 0.019. A search with about three times the starts, and harder shakes, changed one of 32 cases drawn at random by over 0.01 eV: an interstitial H, by 0.08. None of those guests had a lone pair. Any checks and tests that are quoted were made in another program, our DFT code, on like cells. On 33 cases in semiconductors, the two programs' segregation energies differed on average by 0.005 eV (2%) in r²SCAN and 0.004 (2%) in HSE06, and at most by 0.04 of 1.5 eV.", "segregation_energy_on_the_site_nearest_the_fault's_middle_eV": {"r2SCAN": -0.03, "HSE06": -0.026, "PBEsol": -0.032}, "agreement": "The methods agree on the sign. They span 0.006, or 20% of their mean size.", "sites": [{"height_ang": -0.41, "segregation_energy_eV": {"r2SCAN": -0.03, "HSE06": -0.026, "PBEsol": -0.032}, "r2SCAN": {"without_the_guest": {"stacking": "hexagonal", "neighbours_ang": "3 Ge at 2.462, 1 Ge at 2.476"}, "neighbours_ang": "3 Ge at 2.506, 1 Ge at 2.525", "move_off_the_site_ang": 0.0, "bader_charge_e": -0.4, "gap_on_a_mesh_that_misses_the_band_edges_eV": 0.8}}, {"height_ang": -2.89, "segregation_energy_eV": {"r2SCAN": -0.016, "HSE06": -0.012, "PBEsol": -0.017}, "r2SCAN": {"without_the_guest": {"stacking": "hexagonal", "neighbours_ang": "3 Ge at 2.460, 1 Ge at 2.476"}, "neighbours_ang": "3 Ge at 2.507, 1 Ge at 2.524", "move_off_the_site_ang": 0.0, "bader_charge_e": -0.4, "gap_on_a_mesh_that_misses_the_band_edges_eV": 0.82}}, {"height_ang": -3.71, "segregation_energy_eV": {"r2SCAN": -0.012}, "r2SCAN": {"without_the_guest": {"stacking": "cubic", "neighbours_ang": "4 Ge at 2.460"}, "neighbours_ang": "4 Ge at 2.505", "move_off_the_site_ang": 0.0, "bader_charge_e": -0.4, "gap_on_a_mesh_that_misses_the_band_edges_eV": 0.77}}, {"height_ang": -10.27, "segregation_energy_eV": {"r2SCAN": 0.001}, "r2SCAN": {"without_the_guest": {"stacking": "cubic", "neighbours_ang": "4 Ge at 2.459"}, "neighbours_ang": "4 Ge at 2.506", "move_off_the_site_ang": 0.0, "bader_charge_e": -0.4, "gap_on_a_mesh_that_misses_the_band_edges_eV": 0.74}}, {"height_ang": -12.73, "role": "the reference", "stands_at_eV": 0.0, "r2SCAN": {"without_the_guest": {"stacking": "cubic", "neighbours_ang": "4 Ge at 2.459"}, "neighbours_ang": "4 Ge at 2.506", "move_off_the_site_ang": 0.0, "bader_charge_e": -0.4, "gap_on_a_mesh_that_misses_the_band_edges_eV": 0.74}}], "clean_fault_r2SCAN": {"energy_mJ_per_m2": 77.3, "expansion_along_the_normal_ang": 0.038, "volume_for_each_site_ang3": 22.94}, "perfect_crystal_r2SCAN": {"space_group": "Fd-3m (227)", "unstrained_cell_to_which_the_indices_refer": {"a_ang": 5.68, "b_ang": 5.68, "c_ang": 5.68, "alpha": 90.0, "beta": 90.0, "gamma": 90.0}, "bulk_modulus_at_fixed_shape_and_sites_GPa": 73, "unstrained_gap_on_its_own_denser_mesh_eV": 0.37}, "structures_r2SCAN": {"about": "The atoms are those nearest the guest, in Å from it, with z along the fault's normal.", "cell_ang": [[12.049, -6.957, 0.0], [0.0, 13.913, 0.0], [0.0, 0.0, 26.272]], "at_a_height_of_-0.41_ang": ["As 0.000 0.000 0.000", "Ge 2.043 1.180 0.840", "Ge -2.045 1.180 0.841", "Ge 0.000 -2.362 0.841", "Ge 0.000 0.000 -2.525", "Ge -2.029 -3.475 -0.017", "Ge -4.024 -0.020 -0.017", "Ge 1.995 3.496 -0.016", "Ge 4.025 -0.020 -0.017", "Ge 2.030 -3.475 -0.017", "Ge -1.994 3.496 -0.017", "Ge 2.027 1.171 -3.298", "Ge -0.001 -2.342 -3.297", "Ge -2.028 1.170 -3.297", "Ge 2.003 1.156 3.322", "Ge -2.001 1.155 3.323", "Ge 0.000 -2.312 3.323", "Ge 0.002 0.000 4.145"], "at_the_reference": ["As 0.000 0.000 0.000", "Ge 2.045 1.180 -0.838", "Ge -0.001 -0.001 2.506", "Ge -0.001 -2.362 -0.838", "Ge -2.046 1.180 -0.839", "Ge 1.997 3.495 0.013", "Ge 4.025 -0.019 0.013", "Ge 2.028 -3.477 0.013", "Ge -4.025 -0.018 0.014", "Ge -1.997 3.494 0.014", "Ge -2.028 -3.477 0.013", "Ge 0.000 -2.306 -3.302", "Ge 0.000 2.340 3.277", "Ge 1.997 1.154 -3.302", "Ge -2.028 -1.172 3.277", "Ge 2.027 -1.171 3.277", "Ge -1.998 1.154 -3.302"]}, "run_times": ["r²SCAN relaxation of the perfect crystal, in VASP (2 atoms): 169 s on 16 vCPUs (AMD EPYC).", "r²SCAN relaxation of a fault, with single points of it and of the perfect crystal, in VASP (16 atoms): 243 s on 32 vCPUs (AMD EPYC).", "a search of a guest's sites and forms on the learned potential PET-MAD (192 atoms): 74 s on 16 vCPUs (AMD EPYC).", "r²SCAN runs of the wide cell without a guest, in VASP, 2 runs (192 atoms): 514 to 1,916 s each on 32 vCPUs (AMD EPYC, Intel Xeon).", "r²SCAN relaxation and single point of a guest at one site, in VASP, 5 runs (192 atoms): 1,017 to 1,292 s each on 32 vCPUs (AMD EPYC).", "HSE06 single points on r²SCAN's structures, in VASP, 3 runs (192 atoms): 2,155 to 2,775 s each on 32 vCPUs (AMD EPYC).", "PBEsol search for the perfect crystal's volume, in VASP (2 atoms): 15 s on 16 vCPUs (AMD EPYC).", "PBEsol single points on r²SCAN's structures, in VASP, 3 runs (192 atoms): 243 to 342 s each on 32 vCPUs (AMD EPYC)."]}